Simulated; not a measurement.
{"material": "Im-3m Fe(100) on P4/nmm PrOI(001)", "family": "metals on semiconductors and insulators", "design": {"substrate": "PrOI", "film": "Fe", "fit": 1}, "method": "One abrupt interface between two stoichiometric slabs in vacuum, at 0 K, with the film strained to the substrate. Indices are on the axes of each space group's standard setting. Each crystal was relaxed beforehand in r²SCAN+rVV10 in VASP. The learned potential PET-MAD ranked its faces and endings, and with D3 chose the arrangement, and but for magnetic metals and some other magnets set the film's thinning and inner displacements and each slab's far face, which DFT holds as they are. r²SCAN+rVV10 in our DFT code (PAW, 480 eV, dipole correction) relaxed up to 6 Å on each side of the interface, and the same atoms of each slab alone, for up to three pairs of endings. The values are those of the pair with the highest work of separation less the cost of its two cuts, which is the potential's less what the bare slabs gain in DFT. Band edges are those of the unstrained bulk crystals in HSE06, plus any spin–orbit shift from r²SCAN in VASP, lined up by the atoms' potentials in each slab's middle, and followed to the interface along any field there.", "check_against_measurements": {"summary": "The barriers were compared with published measurements on 249 pairs, whatever face was measured and with a pair's two barriers related by its measured gap, and were 0.45 eV off for electrons and 0.53 for holes (root mean square), with the largest misses on wide gaps. Their differences between two substrates under one metal beat predicting none, though for electrons only narrowly without the gaps of over 5 eV, but those between two metals on one substrate didn't: they were 0.44 eV off against 0.38, though 70% of those measured at 0.2 eV or more had the right sign. The works were compared with those of 62 pairs, mostly from liquid drops on ceramics or glass and then raised by 28% (the median by which the solid metals' calculated surface energies exceed their liquids' measured surface tensions), and were 0.76 J/m² too high on average, most of all on nitrides, SiC and diamond, and their differences were worse than predicting none (1.04 against 0.54 J/m²). The dipole is unchecked. Where two metals' barriers were calculated to differ by 0.65 eV or more, the measured difference was typically a third of that, so a ranking of metals is the calculation's, and may not hold in real contacts. The 25 electron barriers that were calculated at 0.6 eV or less, with 1.5 eV or more for holes, were 0.5 eV too low on average. About a fifth of the library was added after this comparison: most of its magnets, ordered alloys and semimetals, every crystal of over 24 atoms, and those with Pr, Nd or a noble gas. Eleven electron barriers with those metals, seven of them Cr's, were then 0.77 eV off, or 0.43 without Cr on BN, which was 2.2 eV too low. Three more were stopped unfinished.", "properties": {"electron barrier": {"bar": "missed, with an error in a change of substrate of 0.63 eV, against a bar of 0.40 and 1.31 for predicting no change", "least_change_taken_as_resolved": "0.65 eV"}, "hole barrier": {"bar": "missed, with an error in a change of substrate of 0.80 eV, against a bar of 0.40 and 1.71 for predicting no change", "least_change_taken_as_resolved": "0.8 eV"}}, "failed": {"a barrier's change between two metals on one substrate": "an error of 0.44 eV, against a bar of 0.40 and 0.38 for predicting no change", "work of separation": "an error in a change of 1.04 J/m², against a bar of 0.45 and 0.54 for predicting no change"}}, "known_limit": "Against measurements of liquid metals on crystals with a gap, this method's works of separation did worse than predicting no change. They are those of ideal, clean faces, and can be many times the measured ones, above all on diamond, SiC and nitrides.", "warnings": ["The 4f electrons of Pr are held in the core, as for a trivalent atom, by pslibrary's PAW files with an added f projector that was set by agreement with VASP.", "In real PrOI, 4f levels can lie inside this gap, which may then be narrower by over 1 eV, with a higher valence edge, and neither code has them.", "Nothing tests how far the two crystals would react in time, or whether this interface could be grown. Other faces, endings or oxygen contents can give very different values."], "substrate": {"formula": "PrOI", "space_group": "P4/nmm", "lattice_lengths_A": [4.105, 4.105, 9.232], "face": "(001)", "cells_in_the_ending": 1, "outer_planes_before_relaxing": "I, Pr at 1.9 Å", "on_the_relaxed_bare_face": "each element's outermost atom lies at a depth of 0.0 Å for I, 1.9 Å for Pr and 3.1 Å for O", "hse06_gap_eV": 4.32, "r2scan_rvv10_gap_without_spin_orbit_coupling_eV": 4.03, "spin_orbit_coupling_included": true, "bare_ionisation_energy_eV": 6.77, "bare_electron_affinity_eV": 2.45}, "film": {"formula": "Fe", "space_group": "Im-3m", "lattice_lengths_A": [2.855, 2.855, 2.855], "face": "(100)", "cells_in_the_ending": 1, "outer_planes_before_relaxing": "Fe, Fe at 1.4 Å, Fe at 2.9 Å", "note": "The lattice lengths are the unstrained crystal's, and the bare levels the strained film's.", "bare_work_function_eV": 3.74}, "fit": "2 cells of Fe(100) on 1 of PrOI(001), with [011] along [100], in 16.8 Å² and 30 atoms; the film is strained by +1.7% and +1.7% in the plane and −1.8% along its normal", "values": {"electron_barrier_eV": 0.93, "hole_barrier_eV": 3.39, "work_of_separation_J_per_m2": 0.34, "shortest_distance_across_A": 3.48, "interface_dipole_eV": 0.37}, "standard_errors": {}, "definitions": {"electron_barrier_eV": "The substrate's conduction edge less the Fermi level.", "hole_barrier_eV": "The Fermi level less the substrate's valence edge.", "work_of_separation_J_per_m2": "The energy to part the interface into two relaxed slabs, with the film still strained.", "shortest_distance_across_A": "The shortest distance between an atom of the substrate and one of the film.", "interface_dipole_eV": "How far joining raises the film's levels against the substrate's, from where a common vacuum level puts them."}, "search": ["the learned potential PET-MAD, with D3's dispersion, relaxed 32 placings, and has a work of separation of 1.11 J/m² for this one", "PrOI ends, before relaxing and in one cell of its face, in I, Pr at 1.9 Å", "the potential has no spin, and was given La in place of Pr and Cr in place of Fe", "in the search, ferromagnetic Fe kept its bulk's structure throughout"], "other_endings": [], "bonding": "shortest distance across 3.48 Å (Fe–I, the film's atom first); contacts within 1.17 times their covalent radii and 0.7 Å of both atoms' shortest: none", "structure": {"cell_A": [[4.105, 0.0, 0.0], [0.0, 4.105, 0.0], [0.0, 0.0, 43.2]], "symbols": "I Pr O O Pr I I Pr O O Pr I Fe Fe Fe Fe Fe Fe Fe Fe Fe Fe Fe Fe Fe Fe Fe Fe Fe Fe", "substrate_atoms": 12, "positions_from_the_learned_potential_A": [[2.05, 4.1, 7.4], [0.0, 2.05, 9.34], [0.0, 4.1, 10.55], [2.06, 2.05, 10.54], [2.05, 0.0, 11.76], [0.0, 2.05, 13.64], [2.05, 0.0, 16.76], [0.0, 2.05, 18.64], [0.0, 0.0, 19.89], [2.06, 2.05, 19.89], [2.06, 4.1, 21.06], [0.0, 2.05, 22.86], [0.0, 0.0, 35.8], [0.0, 2.05, 34.4], [0.0, 0.0, 33.0], [0.0, 2.05, 31.6], [0.0, 0.0, 30.19], [0.0, 2.05, 28.79], [0.0, 0.0, 27.39], [0.0, 2.05, 25.99], [0.0, 0.0, 24.59], [2.06, 2.05, 35.8], [2.06, 0.0, 34.4], [2.06, 2.05, 33.0], [2.06, 0.0, 31.6], [2.06, 2.05, 30.19], [2.06, 0.0, 28.79], [2.06, 2.05, 27.39], [2.06, 0.0, 25.99], [2.06, 2.05, 24.59]], "relaxed_positions_A": [[2.05, 4.1, 7.4], [0.0, 2.05, 9.34], [0.0, 4.1, 10.55], [2.06, 2.05, 10.54], [2.05, 0.0, 11.76], [0.0, 2.05, 13.64], [2.05, 0.0, 16.76], [0.0, 2.05, 18.64], [-0.0, -0.0, 19.81], [2.05, 2.05, 19.81], [2.05, 4.1, 20.99], [-0.0, 2.05, 22.83], [0.0, 0.02, 36.76], [0.0, 2.07, 35.36], [0.0, 0.02, 33.96], [0.0, 2.07, 32.55], [0.0, 0.02, 31.15], [0.0, 2.07, 29.75], [0.0, 0.02, 28.36], [0.0, 2.07, 26.96], [0.0, 0.02, 25.66], [2.06, 2.07, 36.76], [2.06, 0.02, 35.36], [2.06, 2.07, 33.96], [2.06, 0.02, 32.55], [2.06, 2.07, 31.15], [2.06, 0.02, 29.76], [2.06, 2.07, 28.36], [2.06, 0.02, 26.94], [2.06, 2.07, 25.66]], "largest_force_eV_per_A": 0.077}, "run_times": ["structure search with the learned potential PET-MAD and D3 (30 atoms): 80 s on 16 vCPUs (Intel Xeon).", "r²SCAN+rVV10 potentials and edges of a bulk crystal in our DFT code (6 atoms): 8 s on 16 vCPUs (Intel Xeon).", "HSE06 band edges of a bulk crystal in our DFT code (6 atoms): 26 s on 16 vCPUs (AMD EPYC).", "r²SCAN+rVV10 relaxation of a slab in our DFT code, 5 runs (12 to 30 atoms): 34 to 602 s each on 16 vCPUs (AMD EPYC).", "r²SCAN+rVV10 single point of a slab in our DFT code, 3 runs (12 to 30 atoms): 10 to 101 s each on 16 vCPUs (AMD EPYC, Intel Xeon)."]}